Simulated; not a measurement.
{"material": "I4/mmm NbGa₃(112) on R-3m GeSb₂Te₄(0001)", "family": "metals on semiconductors and insulators", "design": {"substrate": "GeSb2Te4", "film": "NbGa3", "fit": 1}, "method": "One abrupt interface between two stoichiometric slabs in vacuum, at 0 K, with the film strained to the substrate. Indices are on the axes of each space group's standard setting. Each crystal was relaxed beforehand in r²SCAN+rVV10 in VASP. The learned potential PET-MAD ranked its faces and endings, and with D3 chose the arrangement, and but for magnetic metals and some other magnets set the film's thinning and inner displacements and each slab's far face, which DFT holds as they are. r²SCAN+rVV10 in our DFT code (PAW, 480 eV, dipole correction) relaxed up to 6 Å on each side of the interface, and the same atoms of each slab alone, for up to three pairs of endings. The values are those of the pair with the highest work of separation less the cost of its two cuts, which is the potential's less what the bare slabs gain in DFT. Band edges are those of the unstrained bulk crystals in HSE06, plus any spin–orbit shift, lined up by the atoms' potentials in each slab's middle, and followed to the interface along any field there. The spin–orbit shifts of GeSb₂Te₄ are HSE06's own, on that build. They're how far the whole zone's edges move, against the mean potential, when the coupling is turned on.", "check_against_measurements": {"summary": "The barriers were compared with published measurements on 249 pairs, whatever face was measured and with a pair's two barriers related by its measured gap, and were 0.45 eV off for electrons and 0.53 for holes (root mean square), with the largest misses on wide gaps. Their differences between two substrates under one metal beat predicting none, though for electrons only narrowly without the gaps of over 5 eV, but those between two metals on one substrate didn't: they were 0.44 eV off against 0.38, though 70% of those measured at 0.2 eV or more had the right sign. The works were compared with those of 62 pairs, mostly from liquid drops on ceramics or glass and then raised by 28% (the median by which the solid metals' calculated surface energies exceed their liquids' measured surface tensions), and were 0.76 J/m² too high on average, most of all on nitrides, SiC and diamond, and their differences were worse than predicting none (1.04 against 0.54 J/m²). The dipole is unchecked. Where two metals' barriers were calculated to differ by 0.65 eV or more, the measured difference was typically a third of that, so a ranking of metals is the calculation's, and may not hold in real contacts. The 25 electron barriers that were calculated at 0.6 eV or less, with 1.5 eV or more for holes, were 0.5 eV too low on average. About a fifth of the library was added after this comparison: most of its magnets, ordered alloys and semimetals, every crystal of over 24 atoms, and those with Pr, Nd or a noble gas. Eleven electron barriers with those metals, seven of them Cr's, were then 0.77 eV off, or 0.43 without Cr on BN, which was 2.2 eV too low. Three more were stopped unfinished.", "properties": {"electron barrier": {"bar": "missed, with an error in a change of substrate of 0.63 eV, against a bar of 0.40 and 1.31 for predicting no change", "least_change_taken_as_resolved": "0.65 eV"}, "hole barrier": {"bar": "missed, with an error in a change of substrate of 0.80 eV, against a bar of 0.40 and 1.71 for predicting no change", "least_change_taken_as_resolved": "0.8 eV"}}, "failed": {"a barrier's change between two metals on one substrate": "an error of 0.44 eV, against a bar of 0.40 and 0.38 for predicting no change", "work of separation": "an error in a change of 1.04 J/m², against a bar of 0.45 and 0.54 for predicting no change"}}, "known_limit": "Against measurements of liquid metals on crystals with a gap, this method's works of separation did worse than predicting no change. They are those of ideal, clean faces, and can be many times the measured ones, above all on diamond, SiC and nitrides. Our DFT code often warns that a k-mesh, which is shifted off Γ, lacks the crystal's symmetry. For 107 bulk crystals with that warning, the HSE06 gaps were within 0.1 eV of VASP's. Its effect on the slabs is untested.", "warnings": ["GeSb₂Te₄ is a small ordered cell, which stands for a crystal whose mixed atoms are usually disordered. Its gap and band edges may differ from a random one's by a few tenths of an eV.", "Nothing tests how far the two crystals would react in time, or whether this interface could be grown. Other faces, endings or oxygen contents can give very different values."], "caution": "Some of these results are doubtful; see the notes after them.", "substrate": {"formula": "GeSb2Te4", "space_group": "R-3m", "lattice_lengths_A": [4.26, 4.26, 41.25], "face": "(0001)", "cells_in_the_ending": 1, "outer_planes_before_relaxing": "Te, Sb at 1.7 Å", "on_the_relaxed_bare_face": "each element's outermost atom lies at a depth of 0.0 Å for Te, 1.7 Å for Sb and 5.4 Å for Ge", "hse06_gap_eV": 0.12, "r2scan_rvv10_gap_without_spin_orbit_coupling_eV": 0.31, "spin_orbit_coupling_included": true, "bare_ionisation_energy_eV": 4.57, "bare_electron_affinity_eV": 4.44}, "film": {"formula": "NbGa3", "space_group": "I4/mmm", "lattice_lengths_A": [3.779, 3.779, 8.69], "face": "(112)", "cells_in_the_ending": 1, "outer_planes_before_relaxing": "NbGa₃, NbGa₃ at 2.3 Å", "on_the_relaxed_bare_face": "each element's outermost atom lies at a depth of 0.0 Å for Ga and 0.6 Å for Nb", "note": "The lattice lengths are the unstrained crystal's, and the bare levels the strained film's.", "bare_work_function_eV": 4.4}, "fit": "3 cells of NbGa₃(112) on 5 of GeSb₂Te₄(0001), with [1-31] along [10-10], in 78.6 Å² and 142 atoms; the film is strained by +1.0% and −4.9% in the plane and +0.9% along its normal", "values": {"electron_barrier_eV": null, "hole_barrier_eV": null, "work_of_separation_J_per_m2": 0.85, "shortest_distance_across_A": 2.83, "interface_dipole_eV": null}, "standard_errors": {"electron_barrier_eV": null, "hole_barrier_eV": null, "interface_dipole_eV": null}, "definitions": {"electron_barrier_eV": "The substrate's conduction edge less the Fermi level.", "hole_barrier_eV": "The Fermi level less the substrate's valence edge.", "work_of_separation_J_per_m2": "The energy to part the interface into two relaxed slabs, with the film still strained.", "shortest_distance_across_A": "The shortest distance between an atom of the substrate and one of the film.", "interface_dipole_eV": "How far joining raises the film's levels against the substrate's, from where a common vacuum level puts them.", "standard_errors": "Rough allowances for tied endings, a field in a slab, charge in r²SCAN's bands or a semimetal's gap on the k-mesh. They aren't statistical, and leave out the method's own error."}, "search": ["the learned potential PET-MAD, with D3's dispersion, relaxed 32 placings, and has a work of separation of 1.07 J/m² for this one", "GeSb₂Te₄ ends, before relaxing and in one cell of its face, in Te, Sb at 1.7 Å", "NbGa₃ ends, before relaxing and in one cell of its face, in NbGa₃, NbGa₃ at 2.3 Å"], "other_endings": [], "bonding": "shortest distance across 2.83 Å (Nb–Te, the film's atom first); contacts within 1.17 times their covalent radii and 0.7 Å of both atoms' shortest: Nb–Te 3.8 per nm² at 2.83–2.94 Å, Ga–Te 2.5 per nm² at 2.93–3.01 Å", "structure": {"cell_A": [[0.0, 7.378, 0.0], [-10.65, -3.689, 0.0], [0.0, 0.0, 53.76]], "symbols": "Te Sb Te Ge Te Sb Te Te Sb Te Ge Te Sb Te Te Sb Te Ge Te Sb Te Te Sb Te Ge Te Sb Te Te Sb Te Ge Te Sb Te Te Sb Te Ge Te Sb Te Te Sb Te Ge Te Sb Te Te Sb Te Ge Te Sb Te Te Sb Te Ge Te Sb Te Te Sb Te Ge Te Sb Te Nb Ga Ga Ga Nb Ga Ga Ga Nb Ga Ga Ga Nb Ga Ga Ga Nb Ga Ga Ga Nb Ga Ga Ga Nb Ga Ga Ga Nb Ga Ga Ga Nb Ga Ga Ga Nb Ga Ga Ga Nb Ga Ga Ga Nb Ga Ga Ga Nb Ga Ga Ga Nb Ga Ga Ga Nb Ga Ga Ga Nb Ga Ga Ga Nb Ga Ga Ga Nb Ga Ga Ga", "substrate_atoms": 70, "positions_from_the_learned_potential_A": [[-8.52, 2.46, 7.28], [-6.38, 1.23, 8.98], [-8.52, 0.0, 10.99], [-8.52, 2.46, 12.65], [-6.39, 1.23, 14.34], [-6.39, 3.69, 16.34], [-8.52, 2.46, 18.04], [-6.39, 1.23, 21.0], [-8.52, 0.0, 22.7], [-8.52, 2.46, 24.71], [-6.39, 1.23, 26.4], [-6.42, 3.67, 28.04], [-8.51, 2.51, 30.06], [-6.44, 1.19, 31.66], [-4.26, 2.46, 7.28], [-2.12, 1.23, 8.98], [-4.26, 0.0, 10.99], [-4.26, 2.46, 12.65], [-2.13, 1.23, 14.34], [-2.13, 3.69, 16.34], [-4.26, 2.46, 18.04], [-2.13, 1.23, 21.0], [-4.26, 0.0, 22.7], [-4.26, 2.46, 24.71], [-2.13, 1.23, 26.4], [-2.05, 3.68, 28.19], [-4.26, 2.41, 29.94], [-2.37, 1.24, 32.02], [-6.39, -1.23, 7.28], [-4.25, 4.92, 8.98], [-6.39, 3.69, 10.99], [-6.39, -1.23, 12.65], [-4.26, 4.92, 14.34], [-4.26, -0.0, 16.34], [-6.39, -1.23, 18.04], [-4.26, 4.92, 21.0], [-6.39, 3.69, 22.7], [-6.39, -1.23, 24.71], [-4.26, 4.92, 26.4], [-4.23, 0.03, 28.03], [-6.37, -1.26, 29.98], [-4.25, 4.89, 31.75], [-10.65, -1.23, 7.28], [-8.51, -2.46, 8.98], [-10.65, -3.69, 10.99], [-10.65, -1.23, 12.65], [-8.52, -2.46, 14.34], [-8.52, -0.0, 16.34], [-10.65, -1.23, 18.04], [-8.52, -2.46, 21.0], [-10.65, -3.69, 22.7], [-10.65, -1.23, 24.71], [-8.52, -2.46, 26.4], [-8.59, -0.04, 28.17], [-10.64, -1.19, 30.08], [-8.26, -2.44, 31.93], [-2.13, 6.15, 7.28], [-10.64, 1.23, 8.98], [-2.13, 3.69, 10.99], [-2.13, 6.15, 12.65], [-0.0, 4.92, 14.34], [-0.0, 7.38, 16.34], [-2.13, 6.15, 18.04], [-0.0, 4.92, 21.0], [-2.13, 3.69, 22.7], [-2.13, 6.15, 24.71], [-0.0, 4.92, 26.4], [-0.01, 0.02, 28.05], [-2.17, 6.2, 30.13], [-0.01, 4.96, 31.83], [-0.68, 0.83, 45.84], [-2.49, 2.64, 46.48], [-10.42, -0.11, 46.06], [-8.67, -1.91, 46.03], [-3.36, 1.69, 43.67], [-1.7, -0.27, 43.72], [-9.59, -2.96, 43.72], [-0.74, 2.6, 43.72], [-9.64, -1.18, 41.39], [-0.77, 4.35, 41.39], [-1.65, 1.58, 41.4], [-10.53, 3.43, 41.39], [-1.71, 3.34, 39.14], [-10.58, -2.2, 39.09], [-0.83, 6.1, 39.11], [-2.61, 0.56, 39.1], [-0.92, 0.44, 36.84], [-2.57, 2.4, 36.82], [-10.62, -0.43, 36.85], [-8.89, -2.29, 36.77], [-0.02, 4.97, 34.61], [-1.9, 6.69, 34.28], [-9.87, -3.38, 34.5], [-0.85, 2.24, 34.52], [-7.78, 0.83, 45.84], [-9.59, 2.64, 46.48], [-6.87, 3.58, 46.06], [-5.12, 1.78, 46.03], [-10.46, 1.69, 43.67], [-8.8, -0.27, 43.72], [-6.04, 0.73, 43.72], [-7.84, 2.6, 43.72], [-6.09, 2.51, 41.39], [-7.87, 4.35, 41.39], [-8.75, 1.58, 41.4], [-6.98, -0.26, 41.39], [-8.81, 3.34, 39.13], [-7.03, 1.5, 39.07], [-7.92, -1.28, 39.1], [-9.69, 0.57, 39.11], [-7.99, 0.45, 36.81], [-9.69, 2.37, 36.82], [-7.07, 3.24, 36.81], [-5.32, 1.41, 36.77], [-7.18, -2.42, 34.63], [-8.85, -0.47, 34.15], [-6.19, 0.36, 34.45], [-8.03, 2.26, 34.55], [-4.23, 4.52, 45.84], [-6.04, -1.04, 46.48], [-3.32, -0.11, 46.06], [-1.57, 5.47, 46.03], [-6.91, -2.0, 43.67], [-5.25, 3.42, 43.72], [-2.49, 4.42, 43.72], [-4.29, -1.09, 43.72], [-2.54, 6.19, 41.39], [-4.32, 0.66, 41.39], [-5.2, 5.27, 41.4], [-3.43, 3.43, 41.39], [-5.26, -0.35, 39.13], [-3.49, 5.18, 39.08], [-4.37, 2.41, 39.1], [-6.15, 4.25, 39.09], [-4.45, 4.14, 36.79], [-6.16, -1.33, 36.81], [-3.54, -0.45, 36.82], [-1.78, 5.1, 36.82], [-3.53, 1.31, 34.66], [-5.35, 3.13, 34.05], [-2.68, 4.01, 34.51], [-4.52, -1.46, 34.47]], "relaxed_positions_A": [[-8.52, 2.46, 7.28], [-6.38, 1.23, 8.98], [-8.52, 0.0, 10.99], [-8.52, 2.46, 12.65], [-6.39, 1.23, 14.34], [-6.39, 3.69, 16.34], [-8.52, 2.46, 18.04], [-6.39, 1.23, 21.0], [-8.52, 0.0, 22.7], [-8.52, 2.46, 24.71], [-6.39, 1.23, 26.4], [-6.43, 3.71, 28.0], [-8.5, 2.54, 30.06], [-6.47, 1.22, 31.67], [-4.26, 2.46, 7.28], [-2.12, 1.23, 8.98], [-4.26, 0.0, 10.99], [-4.26, 2.46, 12.65], [-2.13, 1.23, 14.34], [-2.13, 3.69, 16.34], [-4.26, 2.46, 18.04], [-2.13, 1.23, 21.0], [-4.26, 0.0, 22.7], [-4.26, 2.46, 24.71], [-2.13, 1.23, 26.4], [-2.08, 3.68, 28.17], [-4.26, 2.42, 29.94], [-2.39, 1.26, 32.01], [-6.39, -1.23, 7.28], [-4.25, 4.92, 8.98], [-6.39, 3.69, 10.99], [-6.39, -1.23, 12.65], [-4.26, 4.92, 14.34], [-4.26, 0.0, 16.34], [-6.39, -1.23, 18.04], [-4.26, 4.92, 21.0], [-6.39, 3.69, 22.7], [-6.39, -1.23, 24.71], [-4.26, 4.92, 26.4], [-4.24, 0.05, 27.99], [-6.36, -1.23, 30.01], [-4.25, 4.89, 31.77], [-10.65, -1.23, 7.28], [-8.51, -2.46, 8.98], [-10.65, -3.69, 10.99], [-10.65, -1.23, 12.65], [-8.52, -2.46, 14.34], [-8.52, 0.0, 16.34], [-10.65, -1.23, 18.04], [-8.52, -2.46, 21.0], [-10.65, -3.69, 22.7], [-10.65, -1.23, 24.71], [-8.52, -2.46, 26.4], [-8.59, -0.03, 28.16], [-10.63, -1.14, 30.12], [-8.25, -2.42, 31.91], [-2.13, 6.15, 7.28], [-10.64, 1.23, 8.98], [-2.13, 3.69, 10.99], [-2.13, 6.15, 12.65], [0.0, 4.92, 14.34], [0.0, 7.38, 16.34], [-2.13, 6.15, 18.04], [0.0, 4.92, 21.0], [-2.13, 3.69, 22.7], [-2.13, 6.15, 24.71], [0.0, 4.92, 26.4], [-0.02, 0.03, 28.03], [-2.17, 6.22, 30.2], [0.0, 5.04, 31.83], [-0.66, 0.77, 45.91], [-2.46, 2.58, 46.55], [-10.4, -0.17, 46.13], [-8.64, -1.97, 46.1], [-3.34, 1.63, 43.74], [-1.68, -0.33, 43.79], [-9.57, -3.02, 43.79], [-0.72, 2.53, 43.79], [-9.62, -1.25, 41.46], [-0.75, 4.29, 41.46], [-1.63, 1.52, 41.47], [-10.51, 3.36, 41.46], [-1.7, 3.3, 39.18], [-10.56, -2.23, 39.14], [-0.81, 6.06, 39.17], [-2.59, 0.53, 39.16], [-0.89, 0.43, 36.89], [-2.57, 2.36, 36.86], [-10.6, -0.45, 36.87], [-8.87, -2.31, 36.8], [-0.01, 4.98, 34.66], [-1.9, 6.7, 34.36], [-9.86, -3.39, 34.54], [-0.85, 2.25, 34.58], [-7.76, 0.77, 45.91], [-9.56, 2.58, 46.55], [-6.85, 3.52, 46.13], [-5.09, 1.72, 46.1], [-10.44, 1.63, 43.74], [-8.78, -0.33, 43.79], [-6.02, 0.66, 43.79], [-7.82, 2.53, 43.79], [-6.07, 2.44, 41.46], [-7.85, 4.29, 41.46], [-8.73, 1.52, 41.47], [-6.96, -0.33, 41.46], [-8.79, 3.3, 39.19], [-7.02, 1.45, 39.13], [-7.9, -1.32, 39.15], [-9.69, 0.53, 39.17], [-7.96, 0.45, 36.84], [-9.68, 2.36, 36.85], [-7.06, 3.22, 36.84], [-5.3, 1.4, 36.83], [-7.17, -2.42, 34.65], [-8.88, -0.5, 34.23], [-6.18, 0.35, 34.54], [-8.06, 2.26, 34.56], [-4.21, 4.46, 45.91], [-6.01, -1.11, 46.55], [-3.3, -0.17, 46.13], [-1.54, 5.41, 46.1], [-6.89, -2.06, 43.74], [-5.23, 3.36, 43.79], [-2.47, 4.35, 43.79], [-4.27, -1.16, 43.79], [-2.52, 6.13, 41.46], [-4.3, 0.6, 41.46], [-5.18, 5.21, 41.47], [-3.41, 3.36, 41.46], [-5.24, -0.4, 39.18], [-3.48, 5.13, 39.14], [-4.35, 2.36, 39.16], [-6.14, 4.22, 39.15], [-4.43, 4.13, 36.83], [-6.15, -1.35, 36.85], [-3.53, -0.46, 36.85], [-1.75, 5.08, 36.86], [-3.53, 1.31, 34.68], [-5.38, 3.1, 34.16], [-2.66, 4.0, 34.56], [-4.53, -1.49, 34.52]], "largest_force_eV_per_A": 0.024}, "notes_on_the_results": {"warnings": ["Spin–orbit coupling may close or invert GeSb₂Te₄'s gap, so its edges may be out by a few tenths of an eV.", "The comparison with measurements had no search of the whole zone, and took every spin–orbit shift from r²SCAN, so it doesn't test how the edges of GeSb₂Te₄ are found here."], "why_null": "Values of electron_barrier_eV, hole_barrier_eV and interface_dipole_eV that aren't known to be sound are left out."}, "run_times": ["structure search with the learned potential PET-MAD and D3 (142 atoms): 176 s on 16 vCPUs (AMD EPYC).", "r²SCAN+rVV10 potentials and edges of a bulk crystal in our DFT code (7 atoms): 18 s on 16 vCPUs (Intel Xeon).", "HSE06 band edges of a bulk crystal in our DFT code (7 atoms): 31 s on 16 vCPUs (AMD EPYC).", "r²SCAN+rVV10 relaxation of a slab in our DFT code, 3 runs (70 to 142 atoms): 39 to 912 s each on 16 vCPUs (AMD EPYC, Intel Xeon).", "r²SCAN+rVV10 single point of a slab in our DFT code (142 atoms): 554 s on 60 vCPUs (Intel Xeon).", "r²SCAN+rVV10 single point of a slab in our DFT code, 2 runs (70 to 72 atoms): 92 to 130 s each on 16 vCPUs (AMD EPYC).", "HSE06 band edges of GeSb₂Te₄, at listed points and over the zone, in our DFT code (7 atoms): 35 s on 16 vCPUs (Intel Xeon).", "HSE06 band edges of GeSb₂Te₄ over the zone, without and with spin–orbit coupling, each started from r²SCAN, in our DFT code (7 atoms): 131 s on 16 vCPUs (Intel Xeon)."]}